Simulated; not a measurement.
{"formula": "NaGd(NH2)4", "space_group": "C2/c", "property": "magnetic ordering temperature, exchange couplings and magnons", "method": {"name": "r²SCAN fit to collinear orders' energies, with a classical Monte Carlo", "program": "The DFT code and UppASD 6.0.2", "known_error": "Our tests had too few crystals with such spins to give its error."}, "notes": ["These values belong to the calculated collinear order, which may well not be the real one, and another order would have others.", "The couplings are from the energies of collinear orders, with the relaxed crystal held. 14 runs were made, in cells of up to 56 atoms. The k-meshes have 20 to 40 points.", "The model leaves out anisotropy, which can hold a collinear order against a small gain.", "The Curie–Weiss temperature is much rougher than an ordering temperature, and can have the wrong sign where couplings compete.", "A coupling's neighbours are the number of such pairs that an atom of its first site has, on average.", "With the same couplings, quantum spins S would have mean-field and Curie–Weiss temperatures (S + 1)/S times as large as these classical ones.", "The model leaves out the spins' dipolar energy, which matters where they order at a few kelvin.", "The remaining notes are on the crystal's structure and ground state.", "The gap in r²SCAN is typically 20 to 30% too narrow, by our tests.", "r²SCAN can choose the wrong magnetic order, or give one to a crystal that really has none."], "caution": "Some of these results are doubtful; see the notes after them.", "structure": {"cell": {"a": 7.074, "b": 15.549, "c": 6.017, "beta": 123.45}, "sites": [["Na", "4e", 0, 0.0446, 0.25], ["Gd", "4e", 0, 0.816, 0.25], ["N", "8f", 0.2331, 0.0755, 0.7394], ["N", "8f", 0.2477, 0.3052, 0.7679], ["H", "8f", 0.1286, 0.3507, 0.6547], ["H", "8f", 0.1598, 0.4537, 0.0813], ["H", "8f", 0.1615, 0.4069, 0.3183], ["H", "8f", 0.1898, 0.2137, 0.3415]], "relaxed_in": "r²SCAN", "starting_structure": "a guess, made by putting other elements into another crystal's structure, and relaxing or resizing it with learned potentials"}, "values": {"neel_temperature_K": null, "mean_field_temperature_K": null, "curie_weiss_temperature_K": -4.7, "model_keeps_the_order": false, "magnon_bandwidth_meV": null, "mean_spins_with_what_they_induce_μB": {"Gd": 7.0}, "chief_couplings": [{"pair": "Gd–Gd", "distance_Å": 3.75, "neighbours": 2, "spins": "opposed", "J_meV": -0.61}, {"pair": "Gd–Gd", "distance_Å": 6.02, "neighbours": 2, "spins": "parallel", "J_meV": 0.0}, {"pair": "Gd–Gd", "distance_Å": 6.12, "neighbours": 2, "spins": "opposed", "J_meV": 0.0}, {"pair": "Gd–Gd", "distance_Å": 6.27, "neighbours": 2, "spins": "parallel", "J_meV": 0.0}, {"pair": "Gd–Gd", "distance_Å": 6.46, "neighbours": 2, "spins": "opposed", "J_meV": 0.0}, {"pair": "Gd–Gd", "distance_Å": 7.07, "neighbours": 2, "spins": "parallel", "J_meV": 0.0}]}, "ground_state": {"method": "r²SCAN", "program": "dft", "energy_above_hull_meV_per_atom": 0, "magnetic_order": "antiferromagnetic"}, "notes_on_the_results": {"notes": ["They are fitted to E = −Σ J e·e over pairs of unit vectors, so a positive J favours parallel spins. There are 6 couplings, out to 7.1 Å, which take in those of longer bonds. The fit misses the energies by 0.00 meV per spin, where those energies span 1.2 meV per spin.", "All of one atom's couplings add up to: Gd +1.21 meV. In such a sum each counts as positive where it favours this order. In the model, parallel spins lie 1.2 meV per spin above this order, with the structure held.", "Cooled in UppASD, the model ends in a spiral or canted state, 0.01 meV per spin below this order. That gain is 1.9% of the cooled state's energy. In that state the Gd–Gd pairs at 6.12 Å that are opposed in this order have a mean cosine of +1.00, and the Gd–Gd pairs at 7.07 Å that are parallel in this order have a mean cosine of −1.00.", "In a classical Monte Carlo (UppASD) the cooled state orders at 0.50 K, against 4.8 K in mean field. Since that state isn't the collinear order that was calculated, neither of its temperatures is given as a value. Its couplings of over a twentieth of the strongest join the spins only into chains. The Monte Carlo's figure then rests on what little holds the order together, and on the shape of the sample that was simulated, so it isn't given as a value. Whether and where the real crystal orders would also depend on quantum fluctuations and on the anisotropy, which is left out."]}, "run_times": {"this_property": ["r²SCAN single point, 14 runs (spin-polarised): from 6 s (28 atoms, 40 k-points) to 31 s (56 atoms, 24 k-points) on 16 vCPUs, summing to 4.2 min.", "UppASD, classical Heisenberg Monte Carlo temperature scan with the model's ground state (2 spins and 12 couplings per cell, supercells of some thousands of spins): 29 s on 16 vCPUs (AMD EPYC).", "Together these used 74 vCPU-minutes."]}}